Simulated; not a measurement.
{"series": "Thermal ALD on IrAl(110) from Ir(Me-amd)(CO)2", "what_changes": "the co-reactant", "about": "These values are gathered from the members' own records, and the series may have further members that aren't given here. A pair of members is compared in the methods that have both. The methods disagree on it if two put it in opposite orders, each by more than any stated margin, and it's otherwise too close to tell if one is within that margin. Signs are counted likewise. A percentage is null where the mean size is within the margin. Agreement between methods doesn't show that they're right.", "quantities": [{"quantity": "the lowest temperature at which the film grows, limited or not, in K", "methods_and_checks": ["Our own mean-field simulations of thermal ALD on one face of the film, every 25 °C from 50 to 650 °C, with rate constants from plane-wave DFT: rev-vdW-DF2's structures and vibrations, and each functional's single points. Doses are 10 Pa of the precursor for 2 s and 100 Pa of each co-reactant for 10 s. optB88-vdW is close kin to rev-vdW-DF2, and RPBE has no dispersion, which can give a molecule a false barrier to landing. The model has only the film's own surface and buries free carbon only where a quantity says so, so it can miss the decomposition that ends a real window. It assumes that by-products never return, so that an uphill cycle can run, that a dose of Si or B limits itself, and that just one layer of a compound film can react in a cycle, and mixes freely. It also assumes that H and a co-reactant's own species don't crowd the precursor's, though in DFT's layers they do. Many windows rest on that, so a note gives rev-vdW-DF2's value with shared crowding where it differs. Each cycle has its own list of steps, whose choice can change a carbon-bearing precursor's growth hundreds of times, and decide whether there is any. A full layer can jam, since a step's products need their whole size in it, which can give a false lack of growth. Growth can be very sensitive to those sizes: making one residue 7% smaller cut one cycle's a hundredfold, and giving fragments that differ only in H their own sizes, in place of one, moved some onsets by over 200 K, in several functionals alike. Growth counts as the film's where it's near its composition, the precursor doesn't go on depositing with its residues, and no one foreign solid stays favoured, with over one atom a nm² of its foreign elements on the face, through all the doses (in unlimited growth, the precursor's) of the last cycle, or of most of the last ones where they swing. One usually is after some dose, so a real film may be impure. Growth doesn't count as self-limited where a longer dose of the precursor, or of a co-reactant with Al or Zn, was found to raise the deposit steeply, to several layers. All four functionals put every checked deposition from a halide, a carbonyl or RuO4 too far uphill, by about half of its enthalpy's mean size, so a lack of growth, or etching, may be false even where they agree. This model missed our pass mark against published processes (70% of each outcome right, and temperatures within 50 K, better than guessing their median and 75% in order). So did an earlier version, whose cases guided its changes. It ran at its own doses, on flat faces, and is fitted to no case, but wasn't built blind to any. Growth counted, self-limited or not, at any temperature that the paper tried, unless one foreign solid stayed favoured. The figures are rev-vdW-DF2's. Its new cases are too few for a pass. Of 6 processes that grew the metal, it grew it in 3, but all of those are just old cases with one more dose. In 6 that grew an oxide or a nitride, it grew no metal, but nothing else either. For 7 precursors, its temperatures of decomposition were a mean 219 K from the published ones (42% of the absolute temperature; +162 K with its sign), or 120 K (23%; +40 K) if their carbon can become graphite, against 85 K for guessing their median. Many of the published ones are only upper bounds, and one is disputed. On the old cases, which are no test of the changes, it grew the metal in 19 of the 24 that did (RPBE in 4, and rev-vdW-DF2 in 2 if every adsorbate crowds every other), and wrongly in 3 of the 11 that didn't. It was off by 78 K (16%; +58 K) in 18 lowest reported temperatures of growth, against 47 K for guessing, and by 267 K (50%; +255 K) in 8 of decomposition, or 126 K (24%; +37 K) with graphite, against 86 K. Temperatures outside 50 to 650 °C count as those ends, and without graphite 9 of the 15 precursors didn't decompose below 650 °C. Most of the processes that grew the metal burn the ligands of Ru, Rh or Ir, and none confirms the model's growth from a chloride, or of a silicide or an aluminide. The model also missed our pass mark on published processes for Co, Cu, Ni, Pt, W and four nitrides, with no silicide or aluminide among them. They were listed beforehand, but the model was then changed after runs on closely related cycles, and a few weren't calculated. In rev-vdW-DF2 it grew the metal in 13 of 15 that did (7 if every adsorbate crowds every other, and 4 in RPBE), though two of those were only a Cu precursor's own decomposition. The count stayed at 13 until more of nitrogen's steps were added, which made it 14, but that came after these results had been seen, so the gain is no test. It grew the metal in just 2 of 12 more that had been set aside as poorer tests. It grew a conducting nitride in 2 of 10 that did, and only from 450 °C. Of 28 that gave an oxide, another nitride or nothing, it wrongly grew the conductor in 11 (4 with that crowding), and nothing in 14. With O₂ or O₃ as the only co-reactant, all 12 processes of Co, Cu, Ni and W really gave oxides, but it gave the metal in 7. It was off by a mean 122 K (23% of the absolute temperature; +89 K with its sign) in 11 lowest reported temperatures of growth, most of all on the nitrides, against 79 K for guessing their median. In 11 temperatures of decomposition, many only bounds and none on Cu or Ni, it was off by 264 K (51%; +264 K), or 135 K (26%; +84 K) with graphite, against 66 K. Those figures count as 650 °C the 2 that didn't grow below that, and the 7 that didn't decompose (1 with graphite)."], "members": [{"member": "Al(C2H5)3", "note": "None up to 923 K in rev-vdW-DF2, r²SCAN+rVV10, optB88-vdW and RPBE. Any metal from the precursor by itself grows at this compound face's rates, though it would soon cover the face, so such growth may be false. As the precursor lands, a ligand already lets go of much of its hold on the metal, so its binding includes that, and its first barriers aren't those of the whole molecule. Whether a search finds such a form is partly chance, and can make similar precursors' binding differ by over 2 eV. The precursor's carbon has no sink in the model's main runs, so any that stays shuts the face, and limits the growth by assumption. A lack of deposition by the precursor alone, or a window's upper end, is therefore no sign that it's stable. In the other limit, if its carbon can also become graphite with no barrier, which may be too easy, the precursor alone first goes on depositing at 125 °C in rev-vdW-DF2. Only bare C atoms and chains become graphite, so any other fragments can jam the face, and delay that by over 100 K."}, {"member": "Al(CH3)2Cl and then H2", "note": "None up to 923 K in rev-vdW-DF2, r²SCAN+rVV10 and optB88-vdW. The cycles already deposit from 448 K in rev-vdW-DF2 (solid AlN), 473 K in r²SCAN+rVV10 (solid C), 473 K in optB88-vdW (solid AlN) and 673 K in RPBE (solid C), and only the favouring of that solid keeps this from counting. How much of it would form wasn't calculated. Any metal from the precursor by itself grows at this compound face's rates, though it would soon cover the face, so such growth may be false. As the precursor lands, a ligand already lets go of much of its hold on the metal, so its binding includes that, and its first barriers aren't those of the whole molecule. Whether a search finds such a form is partly chance, and can make similar precursors' binding differ by over 2 eV. The precursor's carbon has no sink in the model's main runs, so any that stays shuts the face, and limits the growth by assumption. A lack of deposition by the precursor alone, or a window's upper end, is therefore no sign that it's stable. In the other limit, if its carbon can also become graphite with no barrier, which may be too easy, the precursor alone first goes on depositing at 125 °C in rev-vdW-DF2. Only bare C atoms and chains become graphite, so any other fragments can jam the face, and delay that by over 100 K. At 125 °C in optB88-vdW the cycles don't settle, but swing, and their mean is given. Such swings need the model's uniform layer, and may not be real.", "RPBE": 823.0}, {"member": "Al(CH3)3", "note": "None up to 923 K in rev-vdW-DF2, r²SCAN+rVV10, optB88-vdW and RPBE. The cycles already deposit from 698 K in rev-vdW-DF2 (solid C) and 898 K in r²SCAN+rVV10 (solid C), and only the favouring of that solid keeps this from counting. How much of it would form wasn't calculated. Any metal from the precursor by itself grows at this compound face's rates, though it would soon cover the face, so such growth may be false. As the precursor lands, a ligand already lets go of much of its hold on the metal, so its binding includes that, and its first barriers aren't those of the whole molecule. Whether a search finds such a form is partly chance, and can make similar precursors' binding differ by over 2 eV. The precursor's carbon has no sink in the model's main runs, so any that stays shuts the face, and limits the growth by assumption. A lack of deposition by the precursor alone, or a window's upper end, is therefore no sign that it's stable. In the other limit, if its carbon can also become graphite with no barrier, which may be too easy, the precursor alone first goes on depositing at 125 °C in rev-vdW-DF2. Only bare C atoms and chains become graphite, so any other fragments can jam the face, and delay that by over 100 K."}, {"member": "Al(CH3)3 and then H2", "note": "None up to 923 K in rev-vdW-DF2, r²SCAN+rVV10 and optB88-vdW. The cycles already deposit from 923 K in rev-vdW-DF2 (solid C), 898 K in r²SCAN+rVV10 (solid C) and 723 K in optB88-vdW (solid C), and only the favouring of that solid keeps this from counting. How much of it would form wasn't calculated. Any metal from the precursor by itself grows at this compound face's rates, though it would soon cover the face, so such growth may be false. As the precursor lands, a ligand already lets go of much of its hold on the metal, so its binding includes that, and its first barriers aren't those of the whole molecule. Whether a search finds such a form is partly chance, and can make similar precursors' binding differ by over 2 eV. The precursor's carbon has no sink in the model's main runs, so any that stays shuts the face, and limits the growth by assumption. A lack of deposition by the precursor alone, or a window's upper end, is therefore no sign that it's stable. In the other limit, if its carbon can also become graphite with no barrier, which may be too easy, the precursor alone first goes on depositing at 125 °C in rev-vdW-DF2. Only bare C atoms and chains become graphite, so any other fragments can jam the face, and delay that by over 100 K. Growth counts as self-limited at 175 °C in r²SCAN+rVV10, though it's unlimited at a lower temperature. Only thresholds tell the two apart, so it may still rise in step with the dose.", "RPBE": 848.0}, {"member": "Al(CH3CH(CH2)CH3)3", "note": "None up to 923 K in rev-vdW-DF2, r²SCAN+rVV10, optB88-vdW and RPBE. The cycles already deposit from 698 K in rev-vdW-DF2 (solid C) and 648 K in optB88-vdW (solid C), and only the favouring of that solid keeps this from counting. How much of it would form wasn't calculated. Any metal from the precursor by itself grows at this compound face's rates, though it would soon cover the face, so such growth may be false. As the precursor lands, a ligand already lets go of much of its hold on the metal, so its binding includes that, and its first barriers aren't those of the whole molecule. Whether a search finds such a form is partly chance, and can make similar precursors' binding differ by over 2 eV. The precursor's carbon has no sink in the model's main runs, so any that stays shuts the face, and limits the growth by assumption. A lack of deposition by the precursor alone, or a window's upper end, is therefore no sign that it's stable. In the other limit, if its carbon can also become graphite with no barrier, which may be too easy, the precursor alone first goes on depositing at 125 °C in rev-vdW-DF2. Only bare C atoms and chains become graphite, so any other fragments can jam the face, and delay that by over 100 K."}, {"member": "Al(N(CH3)2)3 and then H2", "note": "None up to 923 K in rev-vdW-DF2, r²SCAN+rVV10, optB88-vdW and RPBE. The cycles already deposit from 673 K in rev-vdW-DF2 (solid C), 748 K in r²SCAN+rVV10 (solid C) and 648 K in optB88-vdW (solid C), and only the favouring of that solid keeps this from counting. How much of it would form wasn't calculated. Any metal from the precursor by itself grows at this compound face's rates, though it would soon cover the face, so such growth may be false. As the precursor lands, a ligand already lets go of much of its hold on the metal, so its binding includes that, and its first barriers aren't those of the whole molecule. Whether a search finds such a form is partly chance, and can make similar precursors' binding differ by over 2 eV. The precursor's carbon has no sink in the model's main runs, so any that stays shuts the face, and limits the growth by assumption. A lack of deposition by the precursor alone, or a window's upper end, is therefore no sign that it's stable. In the other limit, if its carbon can also become graphite with no barrier, which may be too easy, the precursor alone first goes on depositing at 125 °C in rev-vdW-DF2. Only bare C atoms and chains become graphite, so any other fragments can jam the face, and delay that by over 100 K."}, {"member": "AlCl3 and then H2", "note": "None up to 923 K in rev-vdW-DF2, r²SCAN+rVV10, optB88-vdW and RPBE. Any metal from the precursor by itself grows at this compound face's rates, though it would soon cover the face, so such growth may be false. As the precursor lands, a ligand already lets go of much of its hold on the metal, so its binding includes that, and its first barriers aren't those of the whole molecule. Whether a search finds such a form is partly chance, and can make similar precursors' binding differ by over 2 eV. The precursor's carbon has no sink in the model's main runs, so any that stays shuts the face, and limits the growth by assumption. A lack of deposition by the precursor alone, or a window's upper end, is therefore no sign that it's stable. In the other limit, if its carbon can also become graphite with no barrier, which may be too easy, the precursor alone first goes on depositing at 125 °C in rev-vdW-DF2. Only bare C atoms and chains become graphite, so any other fragments can jam the face, and delay that by over 100 K. Growth counts as self-limited at 175 °C in r²SCAN+rVV10, though it's unlimited at a lower temperature. Only thresholds tell the two apart, so it may still rise in step with the dose."}, {"member": "AlH(CH3)2", "note": "None up to 923 K in rev-vdW-DF2, r²SCAN+rVV10, optB88-vdW and RPBE. The cycles already deposit from 698 K in rev-vdW-DF2 (solid C), and only the favouring of that solid keeps this from counting. How much of it would form wasn't calculated. Any metal from the precursor by itself grows at this compound face's rates, though it would soon cover the face, so such growth may be false. As the precursor lands, a ligand already lets go of much of its hold on the metal, so its binding includes that, and its first barriers aren't those of the whole molecule. Whether a search finds such a form is partly chance, and can make similar precursors' binding differ by over 2 eV. The precursor's carbon has no sink in the model's main runs, so any that stays shuts the face, and limits the growth by assumption. A lack of deposition by the precursor alone, or a window's upper end, is therefore no sign that it's stable. In the other limit, if its carbon can also become graphite with no barrier, which may be too easy, the precursor alone first goes on depositing at 125 °C in rev-vdW-DF2. Only bare C atoms and chains become graphite, so any other fragments can jam the face, and delay that by over 100 K."}, {"member": "AlH3(N(CH3)3)", "note": "None up to 923 K in rev-vdW-DF2, r²SCAN+rVV10, optB88-vdW and RPBE. The cycles already deposit from 573 K in r²SCAN+rVV10 (solid C), and only the favouring of that solid keeps this from counting. How much of it would form wasn't calculated. Any metal from the precursor by itself grows at this compound face's rates, though it would soon cover the face, so such growth may be false. As the precursor lands, a ligand already lets go of much of its hold on the metal, so its binding includes that, and its first barriers aren't those of the whole molecule. Whether a search finds such a form is partly chance, and can make similar precursors' binding differ by over 2 eV. The precursor's carbon has no sink in the model's main runs, so any that stays shuts the face, and limits the growth by assumption. A lack of deposition by the precursor alone, or a window's upper end, is therefore no sign that it's stable. In the other limit, if its carbon can also become graphite with no barrier, which may be too easy, the precursor alone first goes on depositing at 125 °C in rev-vdW-DF2. Only bare C atoms and chains become graphite, so any other fragments can jam the face, and delay that by over 100 K. In rev-vdW-DF2 at 175 to 400 °C a dose converts or removes nearly all of the main solid in the one layer within reach, so with a deeper reach it might go on."}, {"member": "AlI3 and then H2", "note": "None up to 923 K in rev-vdW-DF2, r²SCAN+rVV10 and optB88-vdW. With shared crowding, 423 K. The cycles already deposit from 373 K in rev-vdW-DF2 (solid Al2O3), 398 K in r²SCAN+rVV10 (solid Al2O3) and 398 K in optB88-vdW (solid Al2O3), and only the favouring of that solid keeps this from counting. How much of it would form wasn't calculated. Any metal from the precursor by itself grows at this compound face's rates, though it would soon cover the face, so such growth may be false. As the precursor lands, a ligand already lets go of much of its hold on the metal, so its binding includes that, and its first barriers aren't those of the whole molecule. Whether a search finds such a form is partly chance, and can make similar precursors' binding differ by over 2 eV. The precursor's carbon has no sink in the model's main runs, so any that stays shuts the face, and limits the growth by assumption. A lack of deposition by the precursor alone, or a window's upper end, is therefore no sign that it's stable. In the other limit, if its carbon can also become graphite with no barrier, which may be too easy, the precursor alone first goes on depositing at 125 °C in rev-vdW-DF2. Only bare C atoms and chains become graphite, so any other fragments can jam the face, and delay that by over 100 K. Growth counts as self-limited at 175 °C in r²SCAN+rVV10, though it's unlimited at a lower temperature. Only thresholds tell the two apart, so it may still rise in step with the dose.", "RPBE": 398.0}]}, {"quantity": "the width of the film's window of self-limited growth up to 400 °C, in K (25 for each temperature in it)", "methods_and_checks": ["Our own mean-field simulations of thermal ALD on one face of the film, every 25 °C from 50 to 650 °C, with rate constants from plane-wave DFT: rev-vdW-DF2's structures and vibrations, and each functional's single points. Doses are 10 Pa of the precursor for 2 s and 100 Pa of each co-reactant for 10 s. optB88-vdW is close kin to rev-vdW-DF2, and RPBE has no dispersion, which can give a molecule a false barrier to landing. The model has only the film's own surface and buries free carbon only where a quantity says so, so it can miss the decomposition that ends a real window. It assumes that by-products never return, so that an uphill cycle can run, that a dose of Si or B limits itself, and that just one layer of a compound film can react in a cycle, and mixes freely. It also assumes that H and a co-reactant's own species don't crowd the precursor's, though in DFT's layers they do. Many windows rest on that, so a note gives rev-vdW-DF2's value with shared crowding where it differs. Each cycle has its own list of steps, whose choice can change a carbon-bearing precursor's growth hundreds of times, and decide whether there is any. A full layer can jam, since a step's products need their whole size in it, which can give a false lack of growth. Growth can be very sensitive to those sizes: making one residue 7% smaller cut one cycle's a hundredfold, and giving fragments that differ only in H their own sizes, in place of one, moved some onsets by over 200 K, in several functionals alike. Growth counts as the film's where it's near its composition, the precursor doesn't go on depositing with its residues, and no one foreign solid stays favoured, with over one atom a nm² of its foreign elements on the face, through all the doses (in unlimited growth, the precursor's) of the last cycle, or of most of the last ones where they swing. One usually is after some dose, so a real film may be impure. Growth doesn't count as self-limited where a longer dose of the precursor, or of a co-reactant with Al or Zn, was found to raise the deposit steeply, to several layers. All four functionals put every checked deposition from a halide, a carbonyl or RuO4 too far uphill, by about half of its enthalpy's mean size, so a lack of growth, or etching, may be false even where they agree. This model missed our pass mark against published processes (70% of each outcome right, and temperatures within 50 K, better than guessing their median and 75% in order). So did an earlier version, whose cases guided its changes. It ran at its own doses, on flat faces, and is fitted to no case, but wasn't built blind to any. Growth counted, self-limited or not, at any temperature that the paper tried, unless one foreign solid stayed favoured. The figures are rev-vdW-DF2's. Its new cases are too few for a pass. Of 6 processes that grew the metal, it grew it in 3, but all of those are just old cases with one more dose. In 6 that grew an oxide or a nitride, it grew no metal, but nothing else either. For 7 precursors, its temperatures of decomposition were a mean 219 K from the published ones (42% of the absolute temperature; +162 K with its sign), or 120 K (23%; +40 K) if their carbon can become graphite, against 85 K for guessing their median. Many of the published ones are only upper bounds, and one is disputed. On the old cases, which are no test of the changes, it grew the metal in 19 of the 24 that did (RPBE in 4, and rev-vdW-DF2 in 2 if every adsorbate crowds every other), and wrongly in 3 of the 11 that didn't. It was off by 78 K (16%; +58 K) in 18 lowest reported temperatures of growth, against 47 K for guessing, and by 267 K (50%; +255 K) in 8 of decomposition, or 126 K (24%; +37 K) with graphite, against 86 K. Temperatures outside 50 to 650 °C count as those ends, and without graphite 9 of the 15 precursors didn't decompose below 650 °C. Most of the processes that grew the metal burn the ligands of Ru, Rh or Ir, and none confirms the model's growth from a chloride, or of a silicide or an aluminide. The model also missed our pass mark on published processes for Co, Cu, Ni, Pt, W and four nitrides, with no silicide or aluminide among them. They were listed beforehand, but the model was then changed after runs on closely related cycles, and a few weren't calculated. In rev-vdW-DF2 it grew the metal in 13 of 15 that did (7 if every adsorbate crowds every other, and 4 in RPBE), though two of those were only a Cu precursor's own decomposition. The count stayed at 13 until more of nitrogen's steps were added, which made it 14, but that came after these results had been seen, so the gain is no test. It grew the metal in just 2 of 12 more that had been set aside as poorer tests. It grew a conducting nitride in 2 of 10 that did, and only from 450 °C. Of 28 that gave an oxide, another nitride or nothing, it wrongly grew the conductor in 11 (4 with that crowding), and nothing in 14. With O₂ or O₃ as the only co-reactant, all 12 processes of Co, Cu, Ni and W really gave oxides, but it gave the metal in 7. It was off by a mean 122 K (23% of the absolute temperature; +89 K with its sign) in 11 lowest reported temperatures of growth, most of all on the nitrides, against 79 K for guessing their median. In 11 temperatures of decomposition, many only bounds and none on Cu or Ni, it was off by 264 K (51%; +264 K), or 135 K (26%; +84 K) with graphite, against 66 K. Those figures count as 650 °C the 2 that didn't grow below that, and the 7 that didn't decompose (1 with graphite)."], "members": [{"member": "Al(C2H5)3", "note": "Any metal from the precursor by itself grows at this compound face's rates, though it would soon cover the face, so such growth may be false. As the precursor lands, a ligand already lets go of much of its hold on the metal, so its binding includes that, and its first barriers aren't those of the whole molecule. Whether a search finds such a form is partly chance, and can make similar precursors' binding differ by over 2 eV. The precursor's carbon has no sink in the model's main runs, so any that stays shuts the face, and limits the growth by assumption. A lack of deposition by the precursor alone, or a window's upper end, is therefore no sign that it's stable. In the other limit, if its carbon can also become graphite with no barrier, which may be too easy, the precursor alone first goes on depositing at 125 °C in rev-vdW-DF2. Only bare C atoms and chains become graphite, so any other fragments can jam the face, and delay that by over 100 K.", "rev-vdW-DF2": 0.0, "r²SCAN+rVV10": 0.0, "optB88-vdW": 0.0, "RPBE": 0.0}, {"member": "Al(CH3)2Cl and then H2", "note": "Any metal from the precursor by itself grows at this compound face's rates, though it would soon cover the face, so such growth may be false. As the precursor lands, a ligand already lets go of much of its hold on the metal, so its binding includes that, and its first barriers aren't those of the whole molecule. Whether a search finds such a form is partly chance, and can make similar precursors' binding differ by over 2 eV. The precursor's carbon has no sink in the model's main runs, so any that stays shuts the face, and limits the growth by assumption. A lack of deposition by the precursor alone, or a window's upper end, is therefore no sign that it's stable. In the other limit, if its carbon can also become graphite with no barrier, which may be too easy, the precursor alone first goes on depositing at 125 °C in rev-vdW-DF2. Only bare C atoms and chains become graphite, so any other fragments can jam the face, and delay that by over 100 K. At 125 °C in optB88-vdW the cycles don't settle, but swing, and their mean is given. Such swings need the model's uniform layer, and may not be real.", "rev-vdW-DF2": 0.0, "r²SCAN+rVV10": 0.0, "optB88-vdW": 0.0, "RPBE": 0.0}, {"member": "Al(CH3)3", "note": "Any metal from the precursor by itself grows at this compound face's rates, though it would soon cover the face, so such growth may be false. As the precursor lands, a ligand already lets go of much of its hold on the metal, so its binding includes that, and its first barriers aren't those of the whole molecule. Whether a search finds such a form is partly chance, and can make similar precursors' binding differ by over 2 eV. The precursor's carbon has no sink in the model's main runs, so any that stays shuts the face, and limits the growth by assumption. A lack of deposition by the precursor alone, or a window's upper end, is therefore no sign that it's stable. In the other limit, if its carbon can also become graphite with no barrier, which may be too easy, the precursor alone first goes on depositing at 125 °C in rev-vdW-DF2. Only bare C atoms and chains become graphite, so any other fragments can jam the face, and delay that by over 100 K.", "rev-vdW-DF2": 0.0, "r²SCAN+rVV10": 0.0, "optB88-vdW": 0.0, "RPBE": 0.0}, {"member": "Al(CH3)3 and then H2", "note": "Any metal from the precursor by itself grows at this compound face's rates, though it would soon cover the face, so such growth may be false. As the precursor lands, a ligand already lets go of much of its hold on the metal, so its binding includes that, and its first barriers aren't those of the whole molecule. Whether a search finds such a form is partly chance, and can make similar precursors' binding differ by over 2 eV. The precursor's carbon has no sink in the model's main runs, so any that stays shuts the face, and limits the growth by assumption. A lack of deposition by the precursor alone, or a window's upper end, is therefore no sign that it's stable. In the other limit, if its carbon can also become graphite with no barrier, which may be too easy, the precursor alone first goes on depositing at 125 °C in rev-vdW-DF2. Only bare C atoms and chains become graphite, so any other fragments can jam the face, and delay that by over 100 K. Growth counts as self-limited at 175 °C in r²SCAN+rVV10, though it's unlimited at a lower temperature. Only thresholds tell the two apart, so it may still rise in step with the dose.", "rev-vdW-DF2": 0.0, "r²SCAN+rVV10": 0.0, "optB88-vdW": 0.0, "RPBE": 0.0}, {"member": "Al(CH3CH(CH2)CH3)3", "note": "Any metal from the precursor by itself grows at this compound face's rates, though it would soon cover the face, so such growth may be false. As the precursor lands, a ligand already lets go of much of its hold on the metal, so its binding includes that, and its first barriers aren't those of the whole molecule. Whether a search finds such a form is partly chance, and can make similar precursors' binding differ by over 2 eV. The precursor's carbon has no sink in the model's main runs, so any that stays shuts the face, and limits the growth by assumption. A lack of deposition by the precursor alone, or a window's upper end, is therefore no sign that it's stable. In the other limit, if its carbon can also become graphite with no barrier, which may be too easy, the precursor alone first goes on depositing at 125 °C in rev-vdW-DF2. Only bare C atoms and chains become graphite, so any other fragments can jam the face, and delay that by over 100 K.", "rev-vdW-DF2": 0.0, "r²SCAN+rVV10": 0.0, "optB88-vdW": 0.0, "RPBE": 0.0}, {"member": "Al(N(CH3)2)3 and then H2", "note": "Any metal from the precursor by itself grows at this compound face's rates, though it would soon cover the face, so such growth may be false. As the precursor lands, a ligand already lets go of much of its hold on the metal, so its binding includes that, and its first barriers aren't those of the whole molecule. Whether a search finds such a form is partly chance, and can make similar precursors' binding differ by over 2 eV. The precursor's carbon has no sink in the model's main runs, so any that stays shuts the face, and limits the growth by assumption. A lack of deposition by the precursor alone, or a window's upper end, is therefore no sign that it's stable. In the other limit, if its carbon can also become graphite with no barrier, which may be too easy, the precursor alone first goes on depositing at 125 °C in rev-vdW-DF2. Only bare C atoms and chains become graphite, so any other fragments can jam the face, and delay that by over 100 K.", "rev-vdW-DF2": 0.0, "r²SCAN+rVV10": 0.0, "optB88-vdW": 0.0, "RPBE": 0.0}, {"member": "AlCl3 and then H2", "note": "Any metal from the precursor by itself grows at this compound face's rates, though it would soon cover the face, so such growth may be false. As the precursor lands, a ligand already lets go of much of its hold on the metal, so its binding includes that, and its first barriers aren't those of the whole molecule. Whether a search finds such a form is partly chance, and can make similar precursors' binding differ by over 2 eV. The precursor's carbon has no sink in the model's main runs, so any that stays shuts the face, and limits the growth by assumption. A lack of deposition by the precursor alone, or a window's upper end, is therefore no sign that it's stable. In the other limit, if its carbon can also become graphite with no barrier, which may be too easy, the precursor alone first goes on depositing at 125 °C in rev-vdW-DF2. Only bare C atoms and chains become graphite, so any other fragments can jam the face, and delay that by over 100 K. Growth counts as self-limited at 175 °C in r²SCAN+rVV10, though it's unlimited at a lower temperature. Only thresholds tell the two apart, so it may still rise in step with the dose.", "rev-vdW-DF2": 0.0, "r²SCAN+rVV10": 0.0, "optB88-vdW": 0.0, "RPBE": 0.0}, {"member": "AlH(CH3)2", "note": "Any metal from the precursor by itself grows at this compound face's rates, though it would soon cover the face, so such growth may be false. As the precursor lands, a ligand already lets go of much of its hold on the metal, so its binding includes that, and its first barriers aren't those of the whole molecule. Whether a search finds such a form is partly chance, and can make similar precursors' binding differ by over 2 eV. The precursor's carbon has no sink in the model's main runs, so any that stays shuts the face, and limits the growth by assumption. A lack of deposition by the precursor alone, or a window's upper end, is therefore no sign that it's stable. In the other limit, if its carbon can also become graphite with no barrier, which may be too easy, the precursor alone first goes on depositing at 125 °C in rev-vdW-DF2. Only bare C atoms and chains become graphite, so any other fragments can jam the face, and delay that by over 100 K.", "rev-vdW-DF2": 0.0, "r²SCAN+rVV10": 0.0, "optB88-vdW": 0.0, "RPBE": 0.0}, {"member": "AlH3(N(CH3)3)", "note": "Any metal from the precursor by itself grows at this compound face's rates, though it would soon cover the face, so such growth may be false. As the precursor lands, a ligand already lets go of much of its hold on the metal, so its binding includes that, and its first barriers aren't those of the whole molecule. Whether a search finds such a form is partly chance, and can make similar precursors' binding differ by over 2 eV. The precursor's carbon has no sink in the model's main runs, so any that stays shuts the face, and limits the growth by assumption. A lack of deposition by the precursor alone, or a window's upper end, is therefore no sign that it's stable. In the other limit, if its carbon can also become graphite with no barrier, which may be too easy, the precursor alone first goes on depositing at 125 °C in rev-vdW-DF2. Only bare C atoms and chains become graphite, so any other fragments can jam the face, and delay that by over 100 K. In rev-vdW-DF2 at 175 to 400 °C a dose converts or removes nearly all of the main solid in the one layer within reach, so with a deeper reach it might go on.", "rev-vdW-DF2": 0.0, "r²SCAN+rVV10": 0.0, "optB88-vdW": 0.0, "RPBE": 0.0}, {"member": "AlI3 and then H2", "note": "Any metal from the precursor by itself grows at this compound face's rates, though it would soon cover the face, so such growth may be false. As the precursor lands, a ligand already lets go of much of its hold on the metal, so its binding includes that, and its first barriers aren't those of the whole molecule. Whether a search finds such a form is partly chance, and can make similar precursors' binding differ by over 2 eV. The precursor's carbon has no sink in the model's main runs, so any that stays shuts the face, and limits the growth by assumption. A lack of deposition by the precursor alone, or a window's upper end, is therefore no sign that it's stable. In the other limit, if its carbon can also become graphite with no barrier, which may be too easy, the precursor alone first goes on depositing at 125 °C in rev-vdW-DF2. Only bare C atoms and chains become graphite, so any other fragments can jam the face, and delay that by over 100 K. Growth counts as self-limited at 175 °C in r²SCAN+rVV10, though it's unlimited at a lower temperature. Only thresholds tell the two apart, so it may still rise in step with the dose.", "rev-vdW-DF2": 0.0, "r²SCAN+rVV10": 0.0, "optB88-vdW": 0.0, "RPBE": 0.0}], "agreement": {"margin": 25.0, "all methods but RPBE": {"on_each_member's_sign": {"agree": 0, "disagree": 0, "too_close_to_tell": 10}, "on_each_pair's_order": {"agree": 0, "disagree": 0, "too_close_to_tell": 45}}, "all methods": {"on_each_member's_sign": {"agree": 0, "disagree": 0, "too_close_to_tell": 10}, "on_each_pair's_order": {"agree": 0, "disagree": 0, "too_close_to_tell": 45}}, "r²SCAN+rVV10 against rev-vdW-DF2": {"on_each_member's_sign": {"agree": 0, "disagree": 0, "too_close_to_tell": 10}, "on_each_pair's_order": {"agree": 0, "disagree": 0, "too_close_to_tell": 45}, "mean_difference": 0.0, "mean_absolute_difference_as_percent_of_the_mean_size": null, "mean_absolute_difference_in_changes_between_members_as_percent_of_their_mean_size": null}, "optB88-vdW against rev-vdW-DF2": {"on_each_member's_sign": {"agree": 0, "disagree": 0, "too_close_to_tell": 10}, "on_each_pair's_order": {"agree": 0, "disagree": 0, "too_close_to_tell": 45}, "mean_difference": 0.0, "mean_absolute_difference_as_percent_of_the_mean_size": null, "mean_absolute_difference_in_changes_between_members_as_percent_of_their_mean_size": null}, "RPBE against rev-vdW-DF2": {"on_each_member's_sign": {"agree": 0, "disagree": 0, "too_close_to_tell": 10}, "on_each_pair's_order": {"agree": 0, "disagree": 0, "too_close_to_tell": 45}, "mean_difference": 0.0, "mean_absolute_difference_as_percent_of_the_mean_size": null, "mean_absolute_difference_in_changes_between_members_as_percent_of_their_mean_size": null}}}]}